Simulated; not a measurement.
{"formula": "RaGdCl5", "space_group": "C2/c", "property": "orbital make-up of the electronic states", "method": {"name": "r²SCAN+rVV10, with Löwdin's projections of the states", "program": "our DFT code", "known_error": "In our tests on 61 crystals, our DFT code and VASP agreed within 0.05 eV on a centre and 1 point on a share nine times in ten, but another choice of orbitals often changes a share by 10 to 60% of itself, and typically moves a centre by 0.1 eV, or by 0.3 for an early metal's d and 0.7 for a metal's p."}, "notes": ["Our DFT code projects the states on free atoms' orbitals, made orthogonal by Löwdin's method, and our own script averages over energy, so counts and shares are approximate.", "A shell's centre is the mean energy of the middle 80% of its filled states, over all its element's atoms, and its marks are the means around their 10% and 90% points. Its count includes its share of the bonds, so a formally empty shell has one too.", "r²SCAN puts Gd's filled 4f states about 3 eV too high, and its empty ones too low.", "Energies are from the valence-band top, and states are counted down to −12 eV, or −17 for Gd 5d and Cl 3p. A shell may have gaps between its marks, so its centre is a mean and needn't be a level. Weight in a distant band can pull a mark far out, and the centre too.", "The shares of the highest filled and the lowest empty state are means over any states that are degenerate with them. Those within 0.3 eV can differ, since a flatter band nearby can outweigh that state.", "The rest of the states lies in shells that aren't named, such as most elements' outer s, or in no orbital, as between the atoms. Most metals' empty p shells aren't projected on, so their neighbours' counts and shares take in part of that weight.", "The empty d shell of Ra is projected on for the shares, and not for the counts.", "The d shells of Ra and Gd are wide enough to take in part of the neighbours' states, so their weight in the filled states can be too high.", "These states are calculated without spin–orbit coupling, which would split Gd 4f.", "The remaining notes are on the crystal's structure and ground state.", "Nearly all the compounds of Ra from which the hull is built are copies of like elements' compounds, so a missing competing phase is likelier than usual.", "The gap of a halide in r²SCAN+rVV10 is typically 25 to 35% too narrow, by our tests.", "With spin–orbit coupling a gap in r²SCAN+rVV10 is usually too narrow, so it needn't be nearer the real one than the gap without.", "r²SCAN+rVV10 can choose the wrong magnetic order, or give one to a crystal that really has none."], "caution": "The crystal's structure or ground state is in some doubt; see the notes after the results.", "structure": {"cell": {"a": 5.588, "b": 19.354, "c": 6.863, "beta": 92.55}, "sites": [["Ra", "4e", 0, 0.1707, 0.25], ["Gd", "4e", 0, 0.4233, 0.25], ["Cl", "4e", 0, 0.8721, 0.25], ["Cl", "8f", 0.0086, 0.3132, 0.998], ["Cl", "8f", 0.2443, 0.47, 0.5931]], "relaxed_in": "r²SCAN+rVV10", "starting_structure": "a guess, made by putting other elements into another crystal's structure, with its cell estimated from like compounds, by learned potentials and a fit to DFT's volumes"}, "values": {"filled_shells": {"Gd 5d": {"electrons_per_atom": 1.6, "centre_eV": null, "lower_mark_eV": null, "upper_mark_eV": -1.2}, "Gd 4f": {"electrons_per_atom": 7.1, "centre_eV": -3.73, "lower_mark_eV": -3.8, "upper_mark_eV": -3.6}, "Cl 3p": {"electrons_per_atom": 5.6, "centre_eV": -1.7, "lower_mark_eV": -3.0, "upper_mark_eV": -0.6}}, "shares_within_0.3_eV_of_the_valence_band_top_percent": {"Cl 3p": 97, "Gd 4f": 1, "the rest": 1}, "shares_within_0.3_eV_of_the_conduction_band_bottom_percent": {"Gd 4f": 98, "Cl 3p": 1, "the rest": 1}, "shares_of_the_highest_filled_state_percent": {"Cl 3p": 99, "the rest": 1}, "shares_of_the_lowest_empty_state_percent": {"Gd 4f": 99, "the rest": 1}, "other_spins_edge_below_the_valence_band_top_eV": 0.05, "other_spins_edge_above_the_conduction_band_bottom_eV": 0.93, "top_and_bottom_have_opposite_spins": true}, "ground_state": {"method": "r²SCAN+rVV10", "program": "our DFT code", "energy_above_hull_meV_per_atom": 0, "magnetic_order": "ferromagnetic", "kind_of_order_is_decided_in_this_method": false}, "notes_on_the_results": {"notes": ["Part of Gd 5d lies far down, among the s bands, which pull its lower mark down to −13.8 eV, and can pull its centre too, which comes out at −4.08 eV, so neither is given as a value.", "The remaining notes are on the crystal's structure and ground state.", "The magnetic order is undecided, since the lowest states are too close to rank with confidence."]}, "run_times": {"this_property": ["Our DFT code, r²SCAN+rVV10 single point with density of states, 2 runs (14 atoms, 100 k-points, 968-point k-mesh for the density of states, spin-polarised): 3.5 to 4.0 min each on 16 vCPUs (Intel Xeon).", "Of these, the runs added for the analysis of the shells (methods run: r²SCAN+rVV10) used 64 vCPU-minutes.", "Of these, the runs added for the analysis of the band edges (methods run: r²SCAN+rVV10) used 56 vCPU-minutes.", "A calculation may also rest on runs that weren't added for it."]}}